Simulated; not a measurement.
{"series": "Diffusion of Bi along grain boundaries of Mo (bcc)", "what_changes": "the boundary", "about": "These values are gathered from the members' own records, and the series may have further members that aren't given here. A pair of members is compared in the methods that have both. The methods disagree on it if two put it in opposite orders, each by more than any stated margin, and it's otherwise too close to tell if one is within that margin. Signs are counted likewise. A percentage is null where the mean size is within the margin. Agreement between methods doesn't show that they're right.", "quantities": [{"quantity": "activation energy in the easiest direction, in eV", "methods_and_checks": ["r²SCAN forms and saddles in the DFT code, from a learned potential's search, with the other methods as single points on those structures, scaled to their own lattices. They're at 0 K, with one defect in a small periodic cell. Each activation energy counts from the lowest state in its own cell, so a boundary that binds the mover can have a higher one than the crystal and still carry more. H, B, C, N and O were made to travel only as interstitials. This sort missed its lab check, of activation energies in metals. Differences between guests in one metal were off by 0.41 eV, or 148% of their measured size. Differences between metals' self-diffusion were off by 0.50 eV, or 54% of their measured size. Most guests' measurements are of the triple product, which includes segregation, and were compared with the route's top over the guest in the perfect crystal. The median of three of our higher-energy boundaries stood for a polycrystal. Each was taken in its easiest direction, though a real polycrystal needs the harder ones too."], "members": [{"member": "Σ3 (112)[1-10] symmetric tilt boundary", "r²SCAN": 3.64, "PBEsol": 3.52, "RPBE": 3.27}, {"member": "Σ5 (310)[001] symmetric tilt boundary", "note": "For Bi as an interstitial, or on a site beside an interstitial Mo atom, at the boundary: at its highest point along [001] the two sides have sheared by 0.5 Å, which one defect couldn't do to a wide boundary, so that barrier may depend on the cell's width. For Bi as an interstitial, or on a site beside an interstitial Mo atom, at the boundary: its highest hop along [001] moves 5 atoms at once, by 7.6 Å in all, in a cell only 9.3 Å wide, so its barrier may depend on that width.", "r²SCAN": 3.1, "PBEsol": 2.94, "RPBE": 2.87}, {"member": "Σ3 (111)[1-10] symmetric tilt boundary", "note": "For Bi in place of Mo, with one Mo vacancy, at the boundary: its highest hop along [1-10] moves 5 atoms at once, by 7.2 Å in all, in a cell only 8.9 Å wide, so its barrier may depend on that width. ", "r²SCAN": 2.28, "PBEsol": 2.08, "RPBE": 2.07}, {"member": "Σ9 (114)[1-10] symmetric tilt boundary", "note": "For Bi as an interstitial, or on a site beside an interstitial Mo atom, at the boundary: its highest hop along [1-10] moves 7 atoms at once, by 9.0 Å in all, in a cell only 8.9 Å wide, so its barrier may depend on that width.", "r²SCAN": 3.05, "PBEsol": 3.04, "RPBE": 2.9}, {"member": "Σ5 (210)[001] symmetric tilt boundary", "note": "For Bi in place of Mo, with one Mo vacancy, at the boundary: its highest hop along [001] moves 3 atoms at once, by 6.7 Å in all, in a cell only 7.0 Å wide, so its barrier may depend on that width.", "r²SCAN": 2.31, "PBEsol": 2.32, "RPBE": 2.09}], "agreement": {"margin": 0.05, "all methods": {"on_each_member's_sign": {"agree": 5, "disagree": 0}, "on_each_pair's_order": {"agree": 8, "disagree": 0, "too_close_to_tell": 2}}, "PBEsol against r²SCAN": {"on_each_member's_sign": {"agree": 5, "disagree": 0}, "on_each_pair's_order": {"agree": 8, "disagree": 0, "too_close_to_tell": 2}, "mean_difference": -0.096, "mean_absolute_difference_as_percent_of_the_mean_size": 3.5, "mean_absolute_difference_in_changes_between_members_as_percent_of_their_mean_size": 16.2}, "RPBE against r²SCAN": {"on_each_member's_sign": {"agree": 5, "disagree": 0}, "on_each_pair's_order": {"agree": 8, "disagree": 0, "too_close_to_tell": 2}, "mean_difference": -0.236, "mean_absolute_difference_as_percent_of_the_mean_size": 8.2, "mean_absolute_difference_in_changes_between_members_as_percent_of_their_mean_size": 13.1}}}, {"quantity": "segregation energy of the lowest state, in eV (negative where it's bound)", "methods_and_checks": ["r²SCAN forms and saddles in the DFT code, from a learned potential's search, with the other methods as single points on those structures, scaled to their own lattices. They're at 0 K, with one defect in a small periodic cell. Each activation energy counts from the lowest state in its own cell, so a boundary that binds the mover can have a higher one than the crystal and still carry more. H, B, C, N and O were made to travel only as interstitials. This sort missed its lab check, of activation energies in metals. Differences between guests in one metal were off by 0.41 eV, or 148% of their measured size. Differences between metals' self-diffusion were off by 0.50 eV, or 54% of their measured size. Most guests' measurements are of the triple product, which includes segregation, and were compared with the route's top over the guest in the perfect crystal. The median of three of our higher-energy boundaries stood for a polycrystal. Each was taken in its easiest direction, though a real polycrystal needs the harder ones too."], "members": [{"member": "Σ3 (112)[1-10] symmetric tilt boundary", "r²SCAN": -0.47, "PBEsol": -0.44, "RPBE": -0.45}, {"member": "Σ5 (310)[001] symmetric tilt boundary", "note": "For Bi as an interstitial, or on a site beside an interstitial Mo atom, at the boundary: at its highest point along [001] the two sides have sheared by 0.5 Å, which one defect couldn't do to a wide boundary, so that barrier may depend on the cell's width. For Bi as an interstitial, or on a site beside an interstitial Mo atom, at the boundary: its highest hop along [001] moves 5 atoms at once, by 7.6 Å in all, in a cell only 9.3 Å wide, so its barrier may depend on that width.", "r²SCAN": -1.28, "PBEsol": -1.27, "RPBE": -1.27}, {"member": "Σ3 (111)[1-10] symmetric tilt boundary", "note": "For Bi in place of Mo, with one Mo vacancy, at the boundary: its highest hop along [1-10] moves 5 atoms at once, by 7.2 Å in all, in a cell only 8.9 Å wide, so its barrier may depend on that width. ", "r²SCAN": -1.76, "PBEsol": -1.58, "RPBE": -1.63}, {"member": "Σ9 (114)[1-10] symmetric tilt boundary", "note": "For Bi as an interstitial, or on a site beside an interstitial Mo atom, at the boundary: its highest hop along [1-10] moves 7 atoms at once, by 9.0 Å in all, in a cell only 8.9 Å wide, so its barrier may depend on that width.", "r²SCAN": -1.97, "PBEsol": -1.96, "RPBE": -1.95}, {"member": "Σ5 (210)[001] symmetric tilt boundary", "note": "For Bi in place of Mo, with one Mo vacancy, at the boundary: its highest hop along [001] moves 3 atoms at once, by 6.7 Å in all, in a cell only 7.0 Å wide, so its barrier may depend on that width.", "r²SCAN": -1.47, "PBEsol": -1.42, "RPBE": -1.43}], "agreement": {"margin": 0.05, "all methods": {"on_each_member's_sign": {"agree": 5, "disagree": 0}, "on_each_pair's_order": {"agree": 10, "disagree": 0}}, "PBEsol against r²SCAN": {"on_each_member's_sign": {"agree": 5, "disagree": 0}, "on_each_pair's_order": {"agree": 10, "disagree": 0}, "mean_difference": 0.056, "mean_absolute_difference_as_percent_of_the_mean_size": 4.0, "mean_absolute_difference_in_changes_between_members_as_percent_of_their_mean_size": 10.9}, "RPBE against r²SCAN": {"on_each_member's_sign": {"agree": 5, "disagree": 0}, "on_each_pair's_order": {"agree": 10, "disagree": 0}, "mean_difference": 0.044, "mean_absolute_difference_as_percent_of_the_mean_size": 3.2, "mean_absolute_difference_in_changes_between_members_as_percent_of_their_mean_size": 7.5}}}, {"quantity": "activation energy in the easiest direction less the perfect crystal's, in eV", "methods_and_checks": ["r²SCAN forms and saddles in the DFT code, from a learned potential's search, with the other methods as single points on those structures, scaled to their own lattices. They're at 0 K, with one defect in a small periodic cell. Each activation energy counts from the lowest state in its own cell, so a boundary that binds the mover can have a higher one than the crystal and still carry more. H, B, C, N and O were made to travel only as interstitials. This sort missed its lab check, of activation energies in metals. Differences between guests in one metal were off by 0.41 eV, or 148% of their measured size. Differences between metals' self-diffusion were off by 0.50 eV, or 54% of their measured size. Most guests' measurements are of the triple product, which includes segregation, and were compared with the route's top over the guest in the perfect crystal. The median of three of our higher-energy boundaries stood for a polycrystal. Each was taken in its easiest direction, though a real polycrystal needs the harder ones too."], "members": [{"member": "Σ3 (112)[1-10] symmetric tilt boundary", "r²SCAN": -0.32, "PBEsol": -0.29, "RPBE": -0.26}, {"member": "Σ5 (310)[001] symmetric tilt boundary", "note": "For Bi as an interstitial, or on a site beside an interstitial Mo atom, at the boundary: at its highest point along [001] the two sides have sheared by 0.5 Å, which one defect couldn't do to a wide boundary, so that barrier may depend on the cell's width. For Bi as an interstitial, or on a site beside an interstitial Mo atom, at the boundary: its highest hop along [001] moves 5 atoms at once, by 7.6 Å in all, in a cell only 9.3 Å wide, so its barrier may depend on that width.", "r²SCAN": -0.86, "PBEsol": -0.87, "RPBE": -0.67}, {"member": "Σ3 (111)[1-10] symmetric tilt boundary", "note": "For Bi in place of Mo, with one Mo vacancy, at the boundary: its highest hop along [1-10] moves 5 atoms at once, by 7.2 Å in all, in a cell only 8.9 Å wide, so its barrier may depend on that width. ", "r²SCAN": -1.68, "PBEsol": -1.73, "RPBE": -1.47}, {"member": "Σ9 (114)[1-10] symmetric tilt boundary", "note": "For Bi as an interstitial, or on a site beside an interstitial Mo atom, at the boundary: its highest hop along [1-10] moves 7 atoms at once, by 9.0 Å in all, in a cell only 8.9 Å wide, so its barrier may depend on that width.", "r²SCAN": -0.92, "PBEsol": -0.77, "RPBE": -0.64}, {"member": "Σ5 (210)[001] symmetric tilt boundary", "note": "For Bi in place of Mo, with one Mo vacancy, at the boundary: its highest hop along [001] moves 3 atoms at once, by 6.7 Å in all, in a cell only 7.0 Å wide, so its barrier may depend on that width.", "r²SCAN": -1.65, "PBEsol": -1.49, "RPBE": -1.45}], "agreement": {"margin": 0.05, "all methods": {"on_each_member's_sign": {"agree": 5, "disagree": 0}, "on_each_pair's_order": {"agree": 8, "disagree": 1, "too_close_to_tell": 1}}, "PBEsol against r²SCAN": {"on_each_member's_sign": {"agree": 5, "disagree": 0}, "on_each_pair's_order": {"agree": 8, "disagree": 1, "too_close_to_tell": 1}, "mean_difference": 0.056, "mean_absolute_difference_as_percent_of_the_mean_size": 7.4, "mean_absolute_difference_in_changes_between_members_as_percent_of_their_mean_size": 16.5}, "RPBE against r²SCAN": {"on_each_member's_sign": {"agree": 5, "disagree": 0}, "on_each_pair's_order": {"agree": 8, "disagree": 0, "too_close_to_tell": 2}, "mean_difference": 0.188, "mean_absolute_difference_as_percent_of_the_mean_size": 17.3, "mean_absolute_difference_in_changes_between_members_as_percent_of_their_mean_size": 13.1}}}, {"quantity": "activation energy of that mover's dilute flux in the easiest direction less the perfect crystal's, in eV (with the segregation energy counted)", "methods_and_checks": ["r²SCAN forms and saddles in the DFT code, from a learned potential's search, with the other methods as single points on those structures, scaled to their own lattices. They're at 0 K, with one defect in a small periodic cell. Each activation energy counts from the lowest state in its own cell, so a boundary that binds the mover can have a higher one than the crystal and still carry more. H, B, C, N and O were made to travel only as interstitials. This sort missed its lab check, of activation energies in metals. Differences between guests in one metal were off by 0.41 eV, or 148% of their measured size. Differences between metals' self-diffusion were off by 0.50 eV, or 54% of their measured size. Most guests' measurements are of the triple product, which includes segregation, and were compared with the route's top over the guest in the perfect crystal. The median of three of our higher-energy boundaries stood for a polycrystal. Each was taken in its easiest direction, though a real polycrystal needs the harder ones too."], "members": [{"member": "Σ3 (112)[1-10] symmetric tilt boundary", "r²SCAN": -0.79, "PBEsol": -0.73, "RPBE": -0.71}, {"member": "Σ5 (310)[001] symmetric tilt boundary", "note": "For Bi as an interstitial, or on a site beside an interstitial Mo atom, at the boundary: at its highest point along [001] the two sides have sheared by 0.5 Å, which one defect couldn't do to a wide boundary, so that barrier may depend on the cell's width. For Bi as an interstitial, or on a site beside an interstitial Mo atom, at the boundary: its highest hop along [001] moves 5 atoms at once, by 7.6 Å in all, in a cell only 9.3 Å wide, so its barrier may depend on that width.", "r²SCAN": -2.14, "PBEsol": -2.14, "RPBE": -1.94}, {"member": "Σ3 (111)[1-10] symmetric tilt boundary", "note": "For Bi in place of Mo, with one Mo vacancy, at the boundary: its highest hop along [1-10] moves 5 atoms at once, by 7.2 Å in all, in a cell only 8.9 Å wide, so its barrier may depend on that width. ", "r²SCAN": -3.44, "PBEsol": -3.3, "RPBE": -3.1}, {"member": "Σ9 (114)[1-10] symmetric tilt boundary", "note": "For Bi as an interstitial, or on a site beside an interstitial Mo atom, at the boundary: its highest hop along [1-10] moves 7 atoms at once, by 9.0 Å in all, in a cell only 8.9 Å wide, so its barrier may depend on that width.", "r²SCAN": -2.89, "PBEsol": -2.73, "RPBE": -2.59}, {"member": "Σ5 (210)[001] symmetric tilt boundary", "note": "For Bi in place of Mo, with one Mo vacancy, at the boundary: its highest hop along [001] moves 3 atoms at once, by 6.7 Å in all, in a cell only 7.0 Å wide, so its barrier may depend on that width.", "r²SCAN": -3.12, "PBEsol": -2.91, "RPBE": -2.88}], "agreement": {"margin": 0.05, "all methods": {"on_each_member's_sign": {"agree": 5, "disagree": 0}, "on_each_pair's_order": {"agree": 10, "disagree": 0}}, "PBEsol against r²SCAN": {"on_each_member's_sign": {"agree": 5, "disagree": 0}, "on_each_pair's_order": {"agree": 10, "disagree": 0}, "mean_difference": 0.114, "mean_absolute_difference_as_percent_of_the_mean_size": 4.6, "mean_absolute_difference_in_changes_between_members_as_percent_of_their_mean_size": 8.3}, "RPBE against r²SCAN": {"on_each_member's_sign": {"agree": 5, "disagree": 0}, "on_each_pair's_order": {"agree": 10, "disagree": 0}, "mean_difference": 0.232, "mean_absolute_difference_as_percent_of_the_mean_size": 9.4, "mean_absolute_difference_in_changes_between_members_as_percent_of_their_mean_size": 9.9}}}]}